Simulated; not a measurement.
{"formula": "NaMnS2", "space_group": "Pmn2_1", "property": "Bader charges", "method": {"name": "r²SCAN, with Bader's analysis of the density", "program": "our DFT code", "known_error": "In our tests on over 100 crystals, our DFT code's and VASP's mean charges of an element differed by 0.01 e in the median, and by about 0.3 e at most, in perchlorates, where our DFT code's match a calculation with all the electrons."}, "notes": ["Sites are numbered by element in the order of the structure's list, and are given only where an element's atoms differ by 0.05 e or more.", "A Bader charge is not an oxidation state: in a salt it's usually smaller, and in an alloy it also counts how the atoms share the space.", "Our own script averages the atoms' charges, and gives any maximum of the density on a bond between two like atoms of a non-metal or metalloid to those atoms.", "The remaining notes are on the crystal's structure and ground state.", "r²SCAN can choose the wrong magnetic order, or give one to a crystal that really has none."], "caution": "The crystal's structure or ground state is in some doubt; see the notes after the results.", "values": {"mean_charges_e": {"Na": 0.86, "Mn": 1.34, "S": -1.1}, "charges_of_unlike_sites_e": {"S1": -1.14, "S2": -1.06}, "mean_basin_volumes_Å3": {"Na": 9.1, "Mn": 10.7, "S": 28.1}}, "structure": {"cell": {"a": 3.44, "b": 7.659, "c": 5.774}, "sites": [["Na", "2a", 0, 0.1265, 0], ["Mn", "2a", 0, 0.6213, 0.0092], ["S", "2a", 0, 0.1698, 0.4937], ["S", "2a", 0, 0.5841, 0.4512]], "relaxed_in": "r²SCAN", "starting_structure": "a guess, made by putting other elements into another crystal's structure, and relaxing or resizing it with learned potentials"}, "ground_state": {"method": "r²SCAN", "program": "our DFT code", "energy_above_hull_meV_per_atom": 0, "magnetic_order": "antiferromagnetic"}, "notes_on_the_results": {"notes": ["The remaining notes are on the crystal's structure and ground state.", "Without a U, the gap in r²SCAN of a compound with moments on an open d shell can be several times too narrow."]}, "run_times": {"this_property": ["Our DFT code, r²SCAN single point with Bader charges (16 atoms, 144 k-points, spin-polarised): 36 s on 16 vCPUs (Intel Xeon)."]}}